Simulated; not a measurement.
{"formula": "Y2PdGa6", "space_group": "Fm-3m", "property": "orbital make-up of the electronic states", "method": {"name": "r²SCAN, with Löwdin's projections of the states", "program": "our DFT code", "known_error": "In our tests on 61 crystals, our DFT code and VASP agreed within 0.05 eV on a centre and 1 point on a share nine times in ten, but another choice of orbitals often changes a share by 10 to 60% of itself, and typically moves a centre by 0.1 eV, or by 0.3 for an early metal's d and 0.7 for a metal's p."}, "notes": ["Our DFT code projects the states on free atoms' orbitals, made orthogonal by Löwdin's method, and our own script averages over energy, so counts and shares are approximate.", "A shell's centre is the mean energy of the middle 80% of its filled states, over all its element's atoms, and its marks are the means around their 10% and 90% points. Its count includes its share of the bonds, so a formally empty shell has one too.", "Energies are from the Fermi level, and states are counted down to −12 eV, or −17 for Y 4d, Ga 4s and Ga 4p. A shell may have gaps between its marks, so its centre is a mean and needn't be a level. Weight in a distant band can pull a mark far out, and the centre too.", "Densities of states are of both spins, and are converged to about 5%, except beside narrow peaks and in dips. Those at the Fermi level are averaged over about 0.1 eV, so beside a steep edge they take in its tail.", "The rest of the states lies in shells that aren't named, such as most elements' outer s, or in no orbital, as between the atoms. Most metals' empty p shells aren't projected on, so their neighbours' counts and shares take in part of that weight.", "The d shell of Y is wide enough to take in part of the neighbours' states, so its weight in the filled states and at the Fermi level can be too high."], "values": {"filled_shells": {"Y 4d": {"electrons_per_atom": 2.2, "centre_eV": -2.76, "lower_mark_eV": -7.1, "upper_mark_eV": -0.5}, "Pd 4d": {"electrons_per_atom": 9.2, "centre_eV": -4.27, "lower_mark_eV": -5.7, "upper_mark_eV": -2.5}, "Ga 4s": {"electrons_per_atom": 1.0, "centre_eV": -6.88, "lower_mark_eV": -10.7, "upper_mark_eV": -2.8}, "Ga 4p": {"electrons_per_atom": 2.1, "centre_eV": -3.7, "lower_mark_eV": -8.4, "upper_mark_eV": -1.1}}, "states_at_the_fermi_level_per_eV_per_atom": 0.24, "mean_states_per_eV_per_atom_in_ranges_from_the_fermi_level": {"−1.5 to 0 eV": 0.3, "−0.3 to 0 eV": 0.25, "0 to 0.3 eV": 0.25, "0 to 1.5 eV": 0.36}, "shares_at_the_fermi_level_percent": {"Ga 4p": 40, "Y 4d": 37, "Ga 4s": 13, "Pd 4d": 6, "the rest": 4}, "states_at_the_fermi_level_per_eV_per_atom_of_its_element": {"Y 4d": 0.39, "Pd 4d": 0.14, "Ga 4s": 0.046, "Ga 4p": 0.14}}, "structure": {"cell": {"a": 8.753}, "sites": [["Y", "8c", 0.25, 0.25, 0.25], ["Pd", "4a", 0, 0, 0], ["Ga", "24e", 0.2855, 0, 0]], "relaxed_in": "r²SCAN", "starting_structure": "a guess, made by putting other elements into another crystal's structure, and relaxing or resizing it with learned potentials"}, "ground_state": {"method": "r²SCAN", "program": "our DFT code", "energy_above_hull_meV_per_atom": 23, "magnetic_order": "none"}, "notes_on_the_results": {"notes": ["Within 1.5 eV of the Fermi level the density of states, per eV and atom and averaged over about 0.1 eV, is highest (0.48) at the lower end of that range. Within 1.5 eV of the Fermi level it is lowest (0.20) at −0.55 eV."]}, "run_times": {"this_property": ["Our DFT code, r²SCAN single point with density of states (9 atoms, 7×7×7 k-mesh, 13×13×13 k-mesh for the density of states): 21 s on 4 vCPUs (AMD EPYC)."]}}